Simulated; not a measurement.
{"series": "Light impurities in NiAl, at Ni vacancies", "what_changes": "the guest", "about": "These values are gathered from the members' own records, and the series may have further members that aren't given here. A pair of members is compared in the methods that have both. The methods disagree on it if two put it in opposite orders, each by more than any stated margin, and it's otherwise too close to tell if one is within that margin. Signs are counted likewise. A percentage is null where the mean size is within the margin. Agreement between methods doesn't show that they're right.", "quantities": [{"quantity": "the static solution energy from the guest's element, with the removed atom going to its own pure element, in eV", "methods_and_checks": ["Calculated in VASP, in an ideal crystal, at r²SCAN's structures, which began from learned potentials' searches. The other methods are single points. We found no sound measurement for this sort of guest and host, so these values are unchecked."], "members": [{"member": "H", "note": "The guest's element is taken as H₂ gas.", "r²SCAN": 1.49, "r²SCAN+rVV10": 1.48, "PBEsol": 1.34, "RPBE": 1.56}, {"member": "He", "note": "The guest's element is taken as He gas.", "r²SCAN": 3.05, "r²SCAN+rVV10": 3.06, "PBEsol": 2.87, "RPBE": 2.95}, {"member": "B", "note": "The guest's element is taken as α-rhombohedral B.", "r²SCAN": 2.73, "r²SCAN+rVV10": 2.7, "PBEsol": 2.67, "RPBE": 2.65}, {"member": "C", "note": "The guest's element is taken as diamond, which is not its standard state.", "r²SCAN": 3.78, "r²SCAN+rVV10": 3.82, "PBEsol": 3.77, "RPBE": 3.53}, {"member": "N", "note": "The guest's element is taken as N₂ gas.", "r²SCAN": 1.58, "r²SCAN+rVV10": 1.49, "PBEsol": 1.49, "RPBE": 1.95}, {"member": "O", "note": "The guest's element is taken as O₂ gas.", "r²SCAN": -0.96, "r²SCAN+rVV10": -1.05, "PBEsol": -0.95, "RPBE": -0.5}, {"member": "F", "note": "The guest's element is taken as F₂ gas.", "r²SCAN": -0.77, "r²SCAN+rVV10": -0.84, "PBEsol": -0.72, "RPBE": -0.48}, {"member": "P", "note": "The guest's element is taken as P₂ gas, which is not its standard state.", "r²SCAN": 1.29, "r²SCAN+rVV10": 1.09, "PBEsol": 0.82, "RPBE": 1.38}, {"member": "S", "note": "The guest's element is taken as S₂ gas, which is not its standard state.", "r²SCAN": 2.06, "r²SCAN+rVV10": 1.86, "PBEsol": 1.46, "RPBE": 2.03}, {"member": "Cl", "note": "The guest's element is taken as Cl₂ gas. Its own record lists a doubt.", "r²SCAN": 3.76, "r²SCAN+rVV10": 3.59, "PBEsol": 3.22, "RPBE": 3.65}, {"member": "Ar", "note": "The guest's element is taken as Ar gas. Its own record lists a doubt.", "r²SCAN": 8.57, "r²SCAN+rVV10": 8.43, "PBEsol": 7.81, "RPBE": 8.2}, {"member": "Br", "note": "The guest's element is taken as Br₂ gas, which is not its standard state. Its own record lists a doubt.", "r²SCAN": 5.03, "r²SCAN+rVV10": 4.84, "PBEsol": 4.3, "RPBE": 4.78}, {"member": "I", "note": "The guest's element is taken as I₂ gas, which is not its standard state. In the lowest interstitial at least one of the host's atoms has left its own site, which may take a high barrier. The values assume that such an atom stays near, though it may go off altogether and leave the guest with a vacancy. Its own record lists a doubt.", "r²SCAN": 6.87, "r²SCAN+rVV10": 6.63, "PBEsol": 5.92, "RPBE": 6.37}], "agreement": {"margin": 0.03, "all methods": {"on_each_member's_sign": {"agree": 13, "disagree": 0}, "on_each_pair's_order": {"agree": 74, "disagree": 1, "too_close_to_tell": 3}}, "r²SCAN+rVV10 against r²SCAN": {"on_each_member's_sign": {"agree": 13, "disagree": 0}, "on_each_pair's_order": {"agree": 76, "disagree": 0, "too_close_to_tell": 2}, "mean_difference": -0.106, "mean_absolute_difference_as_percent_of_the_mean_size": 3.5, "mean_absolute_difference_in_changes_between_members_as_percent_of_their_mean_size": 3.4}, "PBEsol against r²SCAN": {"on_each_member's_sign": {"agree": 13, "disagree": 0}, "on_each_pair's_order": {"agree": 76, "disagree": 0, "too_close_to_tell": 2}, "mean_difference": -0.345, "mean_absolute_difference_as_percent_of_the_mean_size": 11.0, "mean_absolute_difference_in_changes_between_members_as_percent_of_their_mean_size": 12.7}, "RPBE against r²SCAN": {"on_each_member's_sign": {"agree": 13, "disagree": 0}, "on_each_pair's_order": {"agree": 76, "disagree": 0, "too_close_to_tell": 2}, "mean_difference": -0.0315, "mean_absolute_difference_as_percent_of_the_mean_size": 7.1, "mean_absolute_difference_in_changes_between_members_as_percent_of_their_mean_size": 10.7}}}, {"quantity": "the static binding energy of an interstitial guest to the vacancy, positive where they attract, in eV", "methods_and_checks": ["Calculated in VASP, in an ideal crystal, at r²SCAN's structures, which began from learned potentials' searches. The other methods are single points. We found no sound measurement for this sort of guest and host, so these values are unchecked."], "members": [{"member": "H", "r²SCAN": 0.38, "r²SCAN+rVV10": 0.39, "PBEsol": 0.33, "RPBE": 0.34}, {"member": "He", "r²SCAN": 3.07, "r²SCAN+rVV10": 3.11, "PBEsol": 2.94, "RPBE": 2.92}, {"member": "B", "r²SCAN": 1.32, "r²SCAN+rVV10": 1.41, "PBEsol": 1.26, "RPBE": 1.02}, {"member": "C", "r²SCAN": 0.45, "r²SCAN+rVV10": 0.48, "PBEsol": 0.39, "RPBE": 0.39}, {"member": "N", "r²SCAN": 1.04, "r²SCAN+rVV10": 1.05, "PBEsol": 0.95, "RPBE": 0.96}, {"member": "O", "r²SCAN": 1.52, "r²SCAN+rVV10": 1.56, "PBEsol": 1.47, "RPBE": 1.32}, {"member": "F", "r²SCAN": 2.01, "r²SCAN+rVV10": 2.06, "PBEsol": 2.11, "RPBE": 1.94}, {"member": "P", "r²SCAN": 3.16, "r²SCAN+rVV10": 3.27, "PBEsol": 3.03, "RPBE": 2.72}, {"member": "S", "r²SCAN": 2.69, "r²SCAN+rVV10": 2.79, "PBEsol": 2.65, "RPBE": 2.39}, {"member": "Cl", "note": "Its own record lists a doubt.", "r²SCAN+rVV10": 3.19, "PBEsol": 3.09, "RPBE": 2.89}, {"member": "Ar", "note": "Its own record lists a doubt.", "r²SCAN": 4.35, "r²SCAN+rVV10": 4.42, "PBEsol": 4.25, "RPBE": 4.15}, {"member": "Br", "note": "Its own record lists a doubt.", "r²SCAN": 3.91, "r²SCAN+rVV10": 4.01, "PBEsol": 3.83, "RPBE": 3.55}, {"member": "I", "note": "In the lowest interstitial at least one of the host's atoms has left its own site, which may take a high barrier. The values assume that such an atom stays near, though it may go off altogether and leave the guest with a vacancy. Its own record lists a doubt.", "r²SCAN": 4.25, "r²SCAN+rVV10": 4.34, "PBEsol": 4.07, "RPBE": 3.81}]}]}